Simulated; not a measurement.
{"formula": "AgScSi2O6", "space_group": "C2/c", "property": "Bader charges", "method": {"name": "r²SCAN, with Bader's analysis of the density", "program": "our DFT code", "known_error": "In our tests on over 100 crystals, our DFT code's and VASP's mean charges of an element differed by 0.01 e in the median, and by about 0.3 e at most, in perchlorates, where our DFT code's match a calculation with all the electrons."}, "notes": ["Sites are numbered by element in the order of the structure's list, and are given only where an element's atoms differ by 0.05 e or more.", "A Bader charge is not an oxidation state: in a salt it's usually smaller, and in an alloy it also counts how the atoms share the space.", "Our own script averages the atoms' charges, and gives any maximum of the density on a bond between two like atoms of a non-metal or metalloid to those atoms.", "The remaining notes are on the crystal's structure and ground state.", "r²SCAN puts Cu's and Ag's filled d levels too high, so such a compound's gap is typically 0.8 to 1.5 eV too narrow, and can close."], "values": {"mean_charges_e": {"Ag": 0.71, "Sc": 2.16, "Si": 3.33, "O": -1.59}, "charges_of_unlike_sites_e": {"O1": -1.55, "O2": -1.54, "O3": -1.67}, "mean_basin_volumes_Å3": {"Ag": 17.8, "Sc": 8.3, "Si": 2.8, "O": 14.2}}, "structure": {"cell": {"a": 9.918, "b": 9.191, "c": 5.36, "beta": 106.77}, "sites": [["Ag", "4e", 0, 0.2037, 0.25], ["Sc", "4e", 0, 0.6081, 0.25], ["Si", "8f", 0.2095, 0.0848, 0.7636], ["O", "8f", 0.1195, 0.4293, 0.1404], ["O", "8f", 0.1447, 0.2454, 0.7072], ["O", "8f", 0.1505, 0.0075, 0.989]], "relaxed_in": "r²SCAN", "starting_structure": "a guess, made by putting other elements into another crystal's structure, and relaxing or resizing it with learned potentials"}, "ground_state": {"method": "r²SCAN", "program": "our DFT code", "energy_above_hull_meV_per_atom": 6, "magnetic_order": "none"}, "run_times": {"this_property": ["Our DFT code, r²SCAN single point with Bader charges (20 atoms, 168 k-points): 12 s on 16 vCPUs (AMD EPYC)."]}}